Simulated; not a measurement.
{"reaction": "IrH(CO)4 + CH3 → Ir(CO)4 + CH4", "what": "Abstraction in the gas: CH3 takes H from Ir.", "about": "One reaction of two uncharged molecules in the gas. The first is a precursor for atomic layer or chemical vapour deposition, a fragment of one or the product of its earlier exchanges, and the other a co-reactant, etchant, by-product or radical that it may meet. Such reactions run where doses overlap, and are only analogues of those on a surface. The reaction was listed by rule, so the same pair may react faster in another way, and its molecules may never have been made. Each is taken as a monomer, though some, such as BH3 and many of Al's, dimerise. Formulas show which atoms are joined, and no multiple bonds.", "method": {"program": "PySCF 2.15.1, in Gaussian basis sets with density fitting. Elements beyond Kr have scalar-relativistic core potentials, and lighter ones no relativity.", "search": "The learned potential OrbMol-v2 searched each molecule's shapes, conformers and spins. It sought the path from random guesses with the bonds half made, and by drawing the free molecules together, and followed each saddle down on both sides. Isomers of one complex are taken to interconvert freely.", "structures": "The lowest few forms of each molecule and the lowest path's saddles were relaxed in ωB97X-D3(BJ), in def2-TZVP with def2-SVP on C and H. So were that path's intermediates, and the reactants' complex and the deepest one where the potential binds them by over 34 kJ/mol, in one whole spin. That functional also gave the harmonic vibrations (by finite differences), the dipoles, the Mayer bond orders and the Hirshfeld charges, whose free atoms are spherical, spin-restricted Hartree–Fock ones.", "energies": "Single points on those structures in def2-TZVPD, with no counterpoise correction. ωB97M-V is the main method, and each molecule has the spin that is lowest in it. Open shells are unrestricted, and so is a singlet saddle, pair's complex or molecule with a partly filled d shell, where ωB97X-D3(BJ) finds that lower. Those states were tested for stability only in that functional, from which the others start. The d⁰ molecules of Cr, Ru and Os were tested too, unless a doubt says otherwise, but are taken as open shells only where all four functionals prefer that by 8 kJ/mol or more, since exact exchange favours it. Other singlet molecules are restricted and untested. r²SCAN has no exact exchange, and usually puts barriers too low. Spin–orbit coupling is left out, but for the levels of free O, OH and halogen atoms, which are from separate first-order PBE0 runs in our DFT code.", "CCSD(T)": "On restricted Hartree–Fock orbitals with a frozen core, in def2-TZVPP, plus MP2's change on going to def2-QZVPP. It isn't extrapolated to a complete basis. Transition metals' outer s and p shells, and the d shells of Ga to Br and In to I, are correlated in these valence bases with no counterpoise correction, which overbinds their saddles and complexes (by up to 26 kJ/mol, or 39%, in a few tests in MP2).", "thermal_terms": "Ideal gases at 1 bar, of rigid rotors with unscaled harmonic vibrations, each in one conformer. The entropy of modes under about 100 cm⁻¹ is damped by Grimme's formula. All the methods share these terms.", "rates": "Transition-state theory from the free reactants over each saddle, with Eckart's tunnelling. That is in series with their meeting, as hard spheres 5 Å across, and with the products' parting, by detailed balance with such a meeting (or for a single product, with its falling apart at kT/h). They're forward rates, in the limit of high pressure, with any complex in a steady state. An error of 10 kJ/mol changes one eightfold at 300 °C. The shared entropies' error can be tenfold too, and isn't in the spread."}, "known_errors": ["Against measurements on small molecules, ωB97M-V missed three of our five marks. Its reaction enthalpies are off by 7 kJ/mol on average (8%) in 27 cases with no transition metal, which passed, and by 20 (24%) in 14 with one, which missed. Its 16 rates of abstraction are off threefold on average, which passed. Its 12 other rates are off twentyfold, and their changes between like cases by 106%, which missed. The worst are its only two of transition metals: Ti(NMe2)4 with NH3 is ten million times too slow, for no known reason, and Fe(CO)4 with H2, which changes spin, 20,000 times too fast. Its 20 activation energies are off by 7 kJ/mol (42%), which missed. In that order CCSD(T), which lacks that Ti case, is off by 6%, 16%, elevenfold, eightfold and 21%. Four more cases have no calculated rate. Nearly all the rates are of silanes and germanes, and none is of Mo, W, Ru, Rh or Ir, nor of an exchange between centres, a silylation, an addition to an oxo or a transfer of O.", "In 47 random cases with a rate, most of them small, a separate search from other random starts gave one over ten times higher in 1 (2%), by 300,000 times, and over ten times lower in 2.", "DFT refines only the potential's lowest saddle for a stage, unless that fails. "], "molecules": {"IrH(CO)4": {"spin": "singlet", "reacting_bonds": ["Ir–H 1.62 Å, order 0.76"], "charges_e": ["Ir -0.02"], "dipole_D": 0.79, "symmetry_number": 3}, "CH3": {"spin": "doublet", "dipole_D": 0.0, "symmetry_number": 6}, "Ir(CO)4": {"spin": "doublet", "charges_e": ["Ir -0.04"], "dipole_D": 0.0, "symmetry_number": 4}, "CH4": {"spin": "singlet", "reacting_bonds": ["C–H 1.10 Å, order 1.00"], "dipole_D": 0.0, "symmetry_number": 12}}, "reaction_enthalpy_at_298_K_kJ_mol": {"ωB97M-V": -126.1, "PW6B95-D3(BJ)": -145.6, "PBE0-D3(BJ)": -135.1, "r²SCAN-D4": -126.9, "CCSD(T)": -124.5, "range": "21.1 kJ/mol, 16% of their mean size", "signs": "agree"}, "of_which_zero_point_kJ_mol": 17.0, "reaction_entropy_at_298_K_J_mol_K": -9.8, "ωB97M-V_reaction_free_energy_at_1_bar_kJ_mol": {"100 °C": -122.3, "200 °C": -120.9, "300 °C": -119.2, "400 °C": -117.4}, "paths": [{"whole_spin": "doublet", "tries": 264, "path": "The lowest found. A lower one may exist.", "stages": [{"saddle_between": "the reactants' complex and the products' complex, by descents in DFT", "imaginary_mode_cm-1": "219i", "enthalpy_over_the_free_reactants_at_298_K_kJ_mol": {"ωB97M-V": 6.2, "PW6B95-D3(BJ)": -0.4, "PBE0-D3(BJ)": -4.1, "r²SCAN-D4": -4.1, "range": "10.3 kJ/mol, of values near zero", "signs": "differ"}, "of_which_zero_point_kJ_mol": 3.2, "entropy_at_298_K_J_mol_K": -121.1, "parting": ["Ir–H 1.66 Å, order 0.62"], "forming": ["C–H 1.87 Å, order 0.14"], "charge_on_the_first_reactants_atoms_e": -0.02, "spin_on_them": 0.19, "structure_Å": "Ir 0.00 0.00 0.00; C 1.48 0.55 1.13; O 2.32 0.88 1.83; C 1.07 -0.62 -1.54; O 1.68 -0.98 -2.43; C -0.88 -1.68 0.39; O -1.43 -2.65 0.67; C -1.01 1.37 -0.93; O -1.63 2.19 -1.43; H -0.90 0.52 1.30; C -1.91 1.12 2.76; H -2.88 0.79 2.39; H -1.66 2.18 2.68; H -1.41 0.52 3.53"}], "lowest_complexes_found": [{"what": "the reactants' complex", "enthalpy_over_the_free_reactants_at_298_K_kJ_mol": {"ωB97M-V": -0.7, "PW6B95-D3(BJ)": -1.3, "PBE0-D3(BJ)": -1.2, "r²SCAN-D4": -0.7, "range": "0.6 kJ/mol, of values near zero", "signs": "too near zero to tell"}, "entropy_at_298_K_J_mol_K": -71.6, "parting": ["Ir–H 1.62 Å, order 0.76"], "forming": ["C–H 3.76 Å, order 0.00"], "charge_on_the_first_reactants_atoms_e": 0.0, "spin_on_them": 0.03}]}], "rates": {"°C": [100, 200, 300, 400], "log10_rate_constant_cm3_per_molecule_and_s": {"ωB97M-V": [-13.7, -13.5, -13.3, -13.2], "PW6B95-D3(BJ)": [-12.8, -12.8, -12.7, -12.7], "PBE0-D3(BJ)": [-12.3, -12.4, -12.4, -12.4], "r²SCAN-D4": [-12.3, -12.3, -12.4, -12.4], "range": [1.4, 1.2, 0.9, 0.8]}, "ωB97M-V_log10_chance_per_collision": [-4.5, -4.3, -4.2, -4.1], "ωB97M-V_limited_at_300_°C_by": "a saddle", "ωB97M-V_tunnelling_factor_at_the_highest_saddle": [1.0, 1.0, 1.0, 1.0]}, "doubts": ["An open 5d shell has strong spin–orbit coupling, which is left out, and can move these energies by tens of kJ/mol."], "run_times": ["search over shapes, conformers and spins, with the learned potential OrbMol-v2, 4 runs (4 to 10 atoms): 9 to 35 s each on 4 vCPUs (AMD EPYC, Intel Xeon).", "ωB97X-D3(BJ) relaxations and vibrations, and single points in four functionals, in PySCF, 2 runs (9 to 10 atoms): 663 to 1,045 s each on 8 vCPUs (AMD EPYC).", "ωB97X-D3(BJ) relaxations and vibrations, and single points in four functionals, in PySCF, 2 runs (4 to 5 atoms): 15 to 17 s each on 4 vCPUs (AMD EPYC).", "search for a reaction's path, with the learned potential OrbMol-v2, 2 runs (14 atoms): 378 to 421 s each on 16 vCPUs (AMD EPYC, Intel Xeon).", "ωB97X-D3(BJ) saddle search and vibrations, and single points in four functionals, in PySCF (14 atoms): 4,085 s on 8 vCPUs (AMD EPYC).", "ωB97X-D3(BJ) relaxation of a complex, its vibrations, and single points in four functionals, in PySCF (14 atoms): 3,448 s on 8 vCPUs (AMD EPYC).", "CCSD(T) in a triple-zeta basis, and MP2 in that and a quadruple-zeta one, in PySCF (10 atoms): 3,558 s on 16 vCPUs (AMD EPYC).", "CCSD(T) in a triple-zeta basis, and MP2 in that and a quadruple-zeta one, in PySCF, 2 runs (4 to 5 atoms): 7 to 11 s each on 4 vCPUs (AMD EPYC).", "CCSD(T) in a triple-zeta basis, and MP2 in that and a quadruple-zeta one, in PySCF (9 atoms): 9,519 s on 32 vCPUs (AMD EPYC)."]}